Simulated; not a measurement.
{"formula": "CaTa4S8", "space_group": "P6_3/mmc", "property": "Bader charges", "method": {"name": "r²SCAN, with Bader's analysis of the density", "program": "our DFT code", "known_error": "In our tests on over 100 crystals, our DFT code's and VASP's mean charges of an element differed by 0.01 e in the median, and by about 0.3 e at most, in perchlorates, where our DFT code's match a calculation with all the electrons."}, "notes": ["Sites are numbered by element in the order of the structure's list, and are given only where an element's atoms differ by 0.05 e or more.", "A Bader charge is not an oxidation state: in a salt it's usually smaller, and in an alloy it also counts how the atoms share the space.", "Our own script averages the atoms' charges, and gives any maximum of the density on a bond between two like atoms of a non-metal or metalloid to those atoms.", "Electrons between the atoms, as in an electride, count as an atom's unless the density has a maximum there.", "The values leave out spin–orbit coupling."], "structure": {"cell": {"a": 6.694, "c": 14.22}, "sites": [["Ca", "2a", 0, 0, 0], ["Ta", "2b", 0, 0, 0.25], ["Ta", "6h", 0.4928, 0.9856, 0.25], ["S", "4f", "1/3", "2/3", 0.1375], ["S", "12k", 0.1685, 0.337, 0.6421]], "relaxed_in": "r²SCAN", "starting_structure": "a guess, made by putting other elements into another crystal's structure, and relaxing or resizing it with learned potentials"}, "values": {"mean_charges_e": {"Ca": 1.55, "Ta": 1.75, "S": -1.07}, "charges_of_unlike_sites_e": {"S1": -0.98, "S2": -1.1}, "mean_basin_volumes_Å3": {"Ca": 14.2, "Ta": 13.0, "S": 26.0}}, "ground_state": {"method": "r²SCAN", "program": "our DFT code", "energy_above_hull_meV_per_atom": 0, "magnetic_order": "none"}, "run_times": {"this_property": ["Our DFT code, r²SCAN single point with Bader charges (26 atoms, 256 k-points): 25 s on 16 vCPUs (AMD EPYC)."]}}